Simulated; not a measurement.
{"material": "amorphous Si₈₇Al₁₃ oxide", "family": "silicate, aluminate and oxynitride glasses", "design": {"Al": 13, "Mg": 0, "Sr": 0, "La": 0, "Y": 0, "Sc": 0, "Ta": 0, "Ti": 0, "nitrogen": 0}, "nominal_atomic_percent": {"Si": 29.64, "Al": 4.43, "O": 65.93}, "method": "One small cell of this glass, which a learned potential quenched from the melt. r²SCAN in the DFT code relaxed the atoms without spin, in a cell whose volume the potential had set, and HSE06 was run on the result. A gap lies between a cell's highest filled and lowest empty levels at Γ, so tail and defect states count. The formation energy is from the elements' crystals and O₂ and N₂ molecules, with no correction. The quench is many orders of magnitude faster than any real melt's, and the glass has no hydrogen or pores, so a deposited film may be denser or lighter. This composition may crystallise or unmix when it is really melted.", "check_against_measurements": "None of these values has been checked against measurements.", "atoms_in_the_cell": {"Al": 4, "O": 54, "Si": 24}, "shows_crystalline_order": false, "formation_energy_ev_per_atom": -2.937, "r2scan_gap_ev": 4.876, "hse06_gap_ev": 5.993, "relaxation": {"converged": true, "steps": 6, "energy_change_ev": -0.078, "largest_force_left_ev_per_angstrom": 0.016}, "structure_from_the_learned_potential": {"cubic_cell_side_angstrom": 10.701, "positions_angstrom": {"Al": [[6.224, 0.785, 7.78], [1.341, 6.3, 0.249], [7.504, 7.041, 3.899], [3.358, 4.45, 0.641]], "O": [[1.013, 10.341, 9.795], [5.741, 6.219, 0.402], [10.189, 4.439, 5.463], [7.475, 10.209, 1.53], [4.46, 4.577, 1.934], [5.785, 7.12, 7.646], [3.831, 0.202, 5.461], [7.441, 0.689, 3.862], [9.909, 2.61, 3.551], [0.766, 6.674, 9.399], [2.098, 4.975, 6.02], [6.003, 1.475, 6.06], [1.522, 4.529, 0.62], [4.56, 8.186, 9.642], [10.439, 0.797, 8.214], [7.756, 4.233, 9.902], [5.247, 10.193, 2.831], [9.301, 3.391, 8.08], [5.277, 2.177, 3.954], [7.064, 4.086, 1.611], [3.496, 3.961, 8.053], [5.926, 9.809, 7.995], [1.85, 9.306, 5.336], [3.521, 2.826, 5.775], [0.788, 0.529, 3.868], [4.152, 8.457, 4.419], [9.089, 6.06, 8.507], [0.529, 6.919, 1.601], [0.222, 6.65, 6.756], [9.104, 6.734, 3.287], [9.056, 10.279, 10.199], [6.34, 6.213, 2.952], [9.857, 0.598, 1.794], [2.585, 9.692, 2.794], [3.765, 8.724, 7.09], [10.075, 8.618, 8.348], [0.557, 2.381, 10.057], [7.148, 6.48, 5.496], [3.157, 6.237, 0.128], [5.102, 1.823, 8.546], [3.63, 3.04, 10.424], [1.09, 2.327, 1.89], [9.702, 1.904, 6.036], [9.699, 3.791, 0.918], [4.803, 5.19, 6.124], [7.904, 1.099, 7.91], [0.142, 8.725, 3.41], [2.509, 1.544, 8.504], [7.774, 3.164, 4.863], [7.271, 8.765, 3.807], [7.03, 4.782, 7.477], [8.007, 1.869, 0.427], [0.838, 6.295, 4.163], [4.254, 8.086, 1.61]], "Si": [[1.141, 1.172, 9.202], [8.118, 3.493, 0.568], [10.406, 6.98, 8.253], [10.624, 7.134, 3.074], [6.869, 10.071, 3.031], [9.424, 3.116, 4.981], [10.227, 9.973, 9.166], [4.467, 1.651, 5.294], [3.441, 9.311, 5.635], [4.086, 9.064, 2.882], [5.916, 5.259, 1.781], [1.322, 9.705, 3.842], [0.054, 1.472, 2.814], [6.774, 1.943, 4.588], [5.053, 8.478, 8.098], [8.292, 4.65, 8.456], [3.76, 2.587, 8.904], [9.233, 1.859, 7.563], [0.506, 3.261, 0.712], [0.653, 5.59, 5.599], [4.481, 7.24, 0.244], [6.199, 5.92, 6.628], [8.587, 0.409, 0.828], [3.491, 4.314, 6.473]]}}, "structure_relaxed_by_dft": {"cubic_cell_side_angstrom": 10.701, "positions_angstrom": {"Al": [[6.22, 0.775, 7.784], [1.343, 6.311, 0.269], [7.493, 7.039, 3.896], [3.371, 4.448, 0.65]], "O": [[1.006, 10.34, 9.784], [5.726, 6.19, 0.4], [10.169, 4.452, 5.46], [7.486, 10.221, 1.507], [4.466, 4.547, 1.95], [5.777, 7.101, 7.647], [3.848, 0.19, 5.451], [7.444, 0.693, 3.825], [9.904, 2.593, 3.566], [0.748, 6.684, 9.419], [2.086, 4.935, 6.009], [6.022, 1.432, 6.048], [1.531, 4.528, 0.626], [4.55, 8.181, 9.637], [10.428, 0.823, 8.245], [7.752, 4.276, 9.911], [5.248, 10.208, 2.796], [9.299, 3.416, 8.086], [5.277, 2.189, 3.967], [7.08, 4.094, 1.633], [3.488, 3.981, 8.053], [5.93, 9.797, 8.004], [1.862, 9.282, 5.314], [3.536, 2.799, 5.804], [0.806, 0.514, 3.851], [4.187, 8.471, 4.404], [9.073, 6.082, 8.486], [0.533, 6.916, 1.623], [0.243, 6.639, 6.772], [9.099, 6.703, 3.296], [9.054, 10.292, 10.189], [6.303, 6.222, 2.959], [9.875, 0.626, 1.766], [2.583, 9.653, 2.782], [3.77, 8.713, 7.076], [10.073, 8.625, 8.347], [0.558, 2.363, 10.104], [7.159, 6.477, 5.505], [3.157, 6.237, 0.143], [5.075, 1.822, 8.515], [3.636, 3.04, 10.419], [1.1, 2.354, 1.926], [9.68, 1.909, 6.048], [9.705, 3.812, 0.927], [4.802, 5.181, 6.103], [7.899, 1.125, 7.952], [0.115, 8.727, 3.414], [2.49, 1.555, 8.514], [7.765, 3.164, 4.854], [7.269, 8.766, 3.765], [7.018, 4.762, 7.467], [8.016, 1.895, 0.402], [0.842, 6.316, 4.185], [4.287, 8.082, 1.605]], "Si": [[1.137, 1.172, 9.222], [8.125, 3.515, 0.569], [10.405, 6.979, 8.256], [10.61, 7.13, 3.092], [6.865, 10.071, 3.002], [9.409, 3.117, 4.988], [10.226, 9.976, 9.168], [4.487, 1.639, 5.296], [3.455, 9.295, 5.614], [4.102, 9.065, 2.868], [5.911, 5.255, 1.793], [1.324, 9.678, 3.827], [0.064, 1.47, 2.814], [6.772, 1.928, 4.576], [5.049, 8.465, 8.095], [8.281, 4.672, 8.453], [3.75, 2.604, 8.894], [9.22, 1.882, 7.586], [0.508, 3.274, 0.74], [0.656, 5.588, 5.601], [4.496, 7.233, 0.243], [6.197, 5.912, 6.615], [8.588, 0.435, 0.81], [3.497, 4.302, 6.466]]}}, "run_times": ["a learned potential's quench at 7 K/ps in LAMMPS, 4 melts to a run, 4 runs (399 to 402 atoms): 2,742 to 4,187 s each on 4 vCPUs (AMD EPYC, Intel Xeon).", "a learned potential's quench of 6 small cells in LAMMPS (82 atoms): 323 s on 4 vCPUs (Intel Xeon).", "r²SCAN relaxation, 6 runs (80 to 82 atoms): 19 to 41 s each on 16 vCPUs (AMD EPYC, Intel Xeon).", "r²SCAN single point, 6 runs (80 to 82 atoms): 6 to 11 s each on 16 vCPUs (AMD EPYC, Intel Xeon).", "HSE06 single point, 6 runs (80 to 82 atoms): 13 to 27 s each on 16 vCPUs (AMD EPYC, Intel Xeon)."]}